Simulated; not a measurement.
{"material": "Pm-3m TbHg(110) on Pmc2₁ AlGaN₂(100) [wurtzite (11-20)]", "family": "metals on semiconductors and insulators", "design": {"substrate": "AlGaN2", "film": "TbHg", "fit": 1}, "method": "One abrupt interface between two stoichiometric slabs in vacuum, at 0 K, with the film strained to the substrate. Indices are on the axes of each space group's standard setting. Each crystal was relaxed beforehand in r²SCAN+rVV10 in VASP. The learned potential PET-MAD ranked its faces and endings, and with D3 chose the arrangement, and but for magnetic metals and some other magnets set the film's thinning and inner displacements and each slab's far face, which DFT holds as they are. r²SCAN+rVV10 in our DFT code (PAW, 480 eV, dipole correction) relaxed up to 6 Å on each side of the interface, and the same atoms of each slab alone, for up to three pairs of endings. The values are those of the pair with the highest work of separation less the cost of its two cuts, which is the potential's less what the bare slabs gain in DFT. Band edges are those of the unstrained bulk crystals in HSE06, plus any spin–orbit shift from r²SCAN in VASP, lined up by the atoms' potentials in each slab's middle, and followed to the interface along any field there.", "check_against_measurements": {"summary": "The barriers were compared with published measurements on 249 pairs, whatever face was measured and with a pair's two barriers related by its measured gap, and were 0.45 eV off for electrons and 0.53 for holes (root mean square), with the largest misses on wide gaps. Their differences between two substrates under one metal beat predicting none, though for electrons only narrowly without the gaps of over 5 eV, but those between two metals on one substrate didn't: they were 0.44 eV off against 0.38, though 70% of those measured at 0.2 eV or more had the right sign. The works were compared with those of 62 pairs, mostly from liquid drops on ceramics or glass and then raised by 28% (the median by which the solid metals' calculated surface energies exceed their liquids' measured surface tensions), and were 0.76 J/m² too high on average, most of all on nitrides, SiC and diamond, and their differences were worse than predicting none (1.04 against 0.54 J/m²). The dipole is unchecked. Where two metals' barriers were calculated to differ by 0.65 eV or more, the measured difference was typically a third of that, so a ranking of metals is the calculation's, and may not hold in real contacts. The 25 electron barriers that were calculated at 0.6 eV or less, with 1.5 eV or more for holes, were 0.5 eV too low on average. About a fifth of the library was added after this comparison: most of its magnets, ordered alloys and semimetals, every crystal of over 24 atoms, and those with Pr, Nd or a noble gas. Eleven electron barriers with those metals, seven of them Cr's, were then 0.77 eV off, or 0.43 without Cr on BN, which was 2.2 eV too low. Three more were stopped unfinished.", "properties": {"electron barrier": {"bar": "missed, with an error in a change of substrate of 0.63 eV, against a bar of 0.40 and 1.31 for predicting no change", "least_change_taken_as_resolved": "0.65 eV"}, "hole barrier": {"bar": "missed, with an error in a change of substrate of 0.80 eV, against a bar of 0.40 and 1.71 for predicting no change", "least_change_taken_as_resolved": "0.8 eV"}}, "failed": {"a barrier's change between two metals on one substrate": "an error of 0.44 eV, against a bar of 0.40 and 0.38 for predicting no change", "work of separation": "an error in a change of 1.04 J/m², against a bar of 0.45 and 0.54 for predicting no change"}}, "known_limit": "Against measurements of liquid metals on crystals with a gap, this method's works of separation did worse than predicting no change. They are those of ideal, clean faces, and can be many times the measured ones, above all on diamond, SiC and nitrides. Where our DFT code holds a lanthanide's 4f shell in the core, it uses pslibrary's PAW files with an added f projector. That projector was set by agreement with VASP, so a repeat in VASP isn't wholly independent.", "warnings": ["Under this face, AlGaN₂'s ordered cell has planes with unlike shares of Ga and Al, where a random alloy's are alike. So its bare levels and the values belong to this ordering and ending, and needn't be the alloy's.", "The 4f electrons of Tb are held in the core, as for a trivalent atom, by pslibrary's PAW files with an added f projector that was set by agreement with VASP.", "AlGaN₂ is a small ordered cell, which stands for a crystal whose mixed atoms are usually disordered. Its gap and band edges may differ from a random one's by a few tenths of an eV.", "Nothing tests how far the two crystals would react in time, or whether this interface could be grown. Other faces, endings or oxygen contents can give very different values."], "caution": "Some of these results are doubtful; see the notes after them.", "substrate": {"formula": "AlGaN2", "space_group": "Pmc2_1", "lattice_lengths_A": [3.141, 5.435, 5.088], "face": "(100)", "cells_in_the_ending": 1, "outer_planes_before_relaxing": "Ga₂N₂, Al₂N₂ at 1.6 Å", "on_the_relaxed_bare_face": "each element's outermost atom lies at a depth of 0.0 Å for N, 0.2 Å for Ga and 1.5 Å for Al", "hse06_gap_eV": 4.39, "r2scan_rvv10_gap_without_spin_orbit_coupling_eV": 3.55, "spin_orbit_coupling_included": true, "bare_ionisation_energy_eV": 6.97, "bare_electron_affinity_eV": 2.58}, "film": {"formula": "TbHg", "space_group": "Pm-3m", "lattice_lengths_A": [3.695, 3.695, 3.695], "face": "(110)", "cells_in_the_ending": 1, "outer_planes_before_relaxing": "TbHg, TbHg at 2.6 Å", "on_the_relaxed_bare_face": "each element's outermost atom lies at a depth of 0.0 Å for Tb and 0.1 Å for Hg", "note": "The lattice lengths are the unstrained crystal's, and the bare levels the strained film's.", "bare_work_function_eV": 3.73}, "fit": "3 cells of TbHg(110) on 2 of AlGaN₂(100), with [1-10] along [001], in 55.3 Å² and 126 atoms; the film is strained by −1.9% and −2.6% in the plane and +2.0% along its normal", "values": {"electron_barrier_eV": 2.08, "hole_barrier_eV": 2.31, "work_of_separation_J_per_m2": 2.12, "shortest_distance_across_A": 2.16, "interface_dipole_eV": -0.93}, "standard_errors": {}, "definitions": {"electron_barrier_eV": "The substrate's conduction edge less the Fermi level.", "hole_barrier_eV": "The Fermi level less the substrate's valence edge.", "work_of_separation_J_per_m2": "The energy to part the interface into two relaxed slabs, with the film still strained.", "shortest_distance_across_A": "The shortest distance between an atom of the substrate and one of the film.", "interface_dipole_eV": "How far joining raises the film's levels against the substrate's, from where a common vacuum level puts them."}, "search": ["the learned potential PET-MAD, with D3's dispersion, relaxed 32 placings of 2 pairs of endings, and has a work of separation of 1.96 J/m² for this one", "AlGaN₂ ends, before relaxing and in one cell of its face, in Ga₂N₂, Al₂N₂ at 1.6 Å", "TbHg ends, before relaxing and in one cell of its face, in TbHg, TbHg at 2.6 Å", "AlGaN₂'s indices are on its ordered cell's axes, and its (100) is the (11-20) face of its parent wurtzite", "the potential has no spin, and was given Y in place of Tb"], "other_endings": ["in the same DFT with AlGaN₂ ending in Al₂N₂, Ga₂N₂ at 1.6 Å, which ranks 0.30 J/m² behind: electron barrier 1.70 eV, hole barrier 2.69 eV, dipole −0.27 eV and work of separation 1.82 J/m², with a bare ionisation energy of 6.69 eV for AlGaN₂ and Tb–N nearest across (its joined cell's furthest atom, of Tb, moved 2.76 Å; less sure, for a rearranged joined cell)"], "bonding": "shortest distance across 2.16 Å (Tb–N, the film's atom first); contacts within 1.17 times their covalent radii and 0.7 Å of both atoms' shortest: Tb–N 5.4 per nm² at 2.16–2.24 Å", "structure": {"cell_A": [[5.088, 0.0, 0.0], [0.0, 10.87, 0.0], [0.0, 0.0, 44.8]], "symbols": "Al Al N N Ga Ga N N Al Al N N Ga Ga N N Al Al N N Ga Ga N N Al Al N N Ga Ga N N Al Al N N Ga Ga N N Al Al N N Ga Ga N N Al Al N N Ga Ga N N Al Al N N Ga Ga N N Al Al N N Ga Ga N N Al Al N N Ga Ga N N Al Al N N Ga Ga N N Al Al N N Ga Ga N N Tb Hg Tb Hg Tb Hg Tb Hg Tb Hg Tb Hg Tb Hg Tb Hg Tb Hg Tb Hg Tb Hg Tb Hg Tb Hg Tb Hg Tb Hg", "substrate_atoms": 96, "positions_from_the_learned_potential_A": [[2.45, 3.44, 7.48], [4.99, 1.99, 7.47], [0.69, 3.59, 7.26], [3.23, 1.84, 7.26], [0.01, 4.53, 8.78], [2.55, 0.9, 8.78], [3.14, 4.5, 8.83], [0.6, 0.94, 8.83], [2.55, 3.61, 10.42], [0.0, 1.82, 10.42], [0.65, 3.59, 10.4], [3.19, 1.84, 10.4], [0.0, 4.52, 11.97], [2.55, 0.91, 11.97], [3.13, 4.49, 11.98], [0.59, 0.94, 11.97], [2.54, 3.62, 13.54], [5.09, 1.82, 13.54], [0.66, 3.58, 13.54], [3.2, 1.85, 13.54], [5.09, 4.52, 15.11], [2.54, 0.92, 15.11], [3.12, 4.49, 15.11], [0.58, 0.94, 15.11], [2.54, 3.62, 16.68], [5.09, 1.82, 16.68], [0.66, 3.58, 16.68], [3.2, 1.85, 16.68], [5.09, 4.52, 18.25], [2.54, 0.92, 18.25], [3.12, 4.49, 18.25], [0.58, 0.94, 18.25], [2.54, 3.61, 19.82], [5.08, 1.82, 19.82], [0.65, 3.58, 19.82], [3.19, 1.85, 19.84], [5.08, 4.51, 21.37], [2.53, 0.92, 21.4], [3.12, 4.49, 21.4], [0.57, 0.96, 21.41], [2.55, 3.62, 22.97], [5.06, 1.78, 23.01], [0.66, 3.56, 22.97], [3.17, 1.85, 23.0], [0.06, 4.58, 24.45], [2.44, 0.94, 24.57], [3.17, 4.5, 24.54], [0.51, 0.85, 24.54], [2.45, 8.88, 7.48], [4.99, 7.43, 7.47], [0.69, 9.03, 7.26], [3.23, 7.28, 7.26], [0.01, 9.97, 8.78], [2.55, 6.33, 8.78], [3.14, 9.93, 8.83], [0.6, 6.37, 8.83], [2.55, 9.05, 10.42], [0.0, 7.25, 10.42], [0.65, 9.03, 10.4], [3.19, 7.28, 10.4], [0.0, 9.96, 11.97], [2.55, 6.35, 11.97], [3.13, 9.93, 11.98], [0.59, 6.38, 11.97], [2.54, 9.05, 13.54], [5.09, 7.25, 13.54], [0.66, 9.02, 13.54], [3.2, 7.29, 13.54], [5.09, 9.95, 15.11], [2.54, 6.35, 15.11], [3.12, 9.93, 15.11], [0.58, 6.38, 15.11], [2.54, 9.05, 16.68], [5.09, 7.25, 16.68], [0.66, 9.02, 16.68], [3.2, 7.29, 16.68], [5.09, 9.95, 18.25], [2.54, 6.35, 18.25], [3.12, 9.93, 18.25], [0.58, 6.38, 18.25], [2.55, 9.06, 19.83], [5.08, 7.25, 19.79], [0.65, 9.02, 19.82], [3.19, 7.29, 19.83], [0.0, 9.98, 21.34], [2.53, 6.35, 21.37], [3.14, 9.93, 21.41], [0.57, 6.35, 21.34], [2.58, 9.07, 23.0], [5.06, 7.26, 22.85], [0.69, 8.98, 22.87], [3.18, 7.29, 22.98], [0.1, 9.85, 24.4], [2.41, 6.35, 24.52], [3.2, 9.94, 24.6], [0.52, 6.42, 24.39], [4.08, 6.82, 37.54], [1.53, 8.64, 37.49], [1.54, 6.81, 34.8], [4.08, 8.64, 34.91], [4.08, 6.82, 32.18], [1.54, 8.63, 32.18], [1.59, 6.79, 29.35], [4.12, 8.6, 29.46], [4.54, 7.01, 26.28], [1.6, 8.87, 26.8], [4.08, 10.45, 37.54], [1.53, 1.39, 37.49], [1.54, 10.43, 34.8], [4.08, 1.39, 34.91], [4.08, 10.44, 32.18], [1.54, 1.38, 32.18], [1.55, 10.38, 29.56], [4.06, 1.39, 29.53], [4.03, 10.64, 26.7], [1.4, 1.47, 27.2], [4.08, 3.2, 37.54], [1.53, 5.02, 37.49], [1.54, 3.19, 34.8], [4.08, 5.01, 34.91], [4.08, 3.19, 32.18], [1.54, 5.0, 32.18], [1.53, 3.16, 29.69], [4.07, 5.0, 29.48], [3.56, 3.34, 26.42], [1.02, 4.64, 27.2]], "relaxed_positions_A": [[2.45, 3.44, 7.48], [4.99, 1.99, 7.47], [0.69, 3.59, 7.26], [3.23, 1.84, 7.26], [0.01, 4.53, 8.78], [2.55, 0.9, 8.78], [3.14, 4.5, 8.83], [0.6, 0.94, 8.83], [2.55, 3.61, 10.42], [0.0, 1.82, 10.42], [0.65, 3.59, 10.4], [3.19, 1.84, 10.4], [0.0, 4.52, 11.97], [2.55, 0.91, 11.97], [3.13, 4.49, 11.98], [0.59, 0.94, 11.97], [2.54, 3.62, 13.54], [5.09, 1.82, 13.54], [0.66, 3.58, 13.54], [3.2, 1.85, 13.54], [5.09, 4.52, 15.11], [2.54, 0.92, 15.11], [3.12, 4.49, 15.11], [0.58, 0.94, 15.11], [2.54, 3.62, 16.68], [5.09, 1.82, 16.68], [0.66, 3.58, 16.68], [3.2, 1.85, 16.68], [5.09, 4.52, 18.25], [2.54, 0.92, 18.25], [3.12, 4.49, 18.25], [0.58, 0.94, 18.25], [2.54, 3.62, 19.82], [5.09, 1.82, 19.82], [0.65, 3.59, 19.83], [3.2, 1.86, 19.83], [5.07, 4.52, 21.41], [2.55, 0.93, 21.41], [3.12, 4.5, 21.39], [0.59, 0.96, 21.39], [2.54, 3.65, 22.97], [5.11, 1.82, 22.97], [0.65, 3.6, 23.01], [3.22, 1.89, 22.99], [-0.0, 4.55, 24.58], [2.63, 0.89, 24.56], [3.11, 4.6, 24.49], [0.67, 0.86, 24.44], [2.45, 8.88, 7.48], [4.99, 7.43, 7.47], [0.69, 9.03, 7.26], [3.23, 7.28, 7.26], [0.01, 9.97, 8.78], [2.55, 6.33, 8.78], [3.14, 9.93, 8.83], [0.6, 6.37, 8.83], [2.55, 9.05, 10.42], [0.0, 7.25, 10.42], [0.65, 9.03, 10.4], [3.19, 7.28, 10.4], [0.0, 9.96, 11.97], [2.55, 6.35, 11.97], [3.13, 9.93, 11.98], [0.59, 6.38, 11.97], [2.54, 9.05, 13.54], [5.09, 7.25, 13.54], [0.66, 9.02, 13.54], [3.2, 7.29, 13.54], [5.09, 9.95, 15.11], [2.54, 6.35, 15.11], [3.12, 9.93, 15.11], [0.58, 6.38, 15.11], [2.54, 9.05, 16.68], [5.09, 7.25, 16.68], [0.66, 9.02, 16.68], [3.2, 7.29, 16.68], [5.09, 9.95, 18.25], [2.54, 6.35, 18.25], [3.12, 9.93, 18.25], [0.58, 6.38, 18.25], [2.54, 9.06, 19.81], [5.08, 7.25, 19.82], [0.65, 9.02, 19.82], [3.19, 7.29, 19.83], [0.01, 9.97, 21.38], [2.53, 6.35, 21.4], [3.14, 9.95, 21.36], [0.57, 6.37, 21.38], [2.57, 9.07, 22.92], [5.07, 7.25, 22.94], [0.69, 8.99, 22.91], [3.18, 7.29, 22.97], [0.08, 9.82, 24.53], [2.48, 6.48, 24.61], [3.25, 9.97, 24.39], [0.53, 6.41, 24.52], [4.29, 5.94, 37.86], [1.74, 7.75, 37.82], [1.75, 5.92, 35.13], [4.3, 7.75, 35.23], [4.29, 5.93, 32.5], [1.75, 7.74, 32.5], [1.82, 5.98, 29.62], [4.41, 7.75, 29.86], [4.99, 7.21, 26.51], [2.29, 8.92, 26.33], [4.29, 9.56, 37.86], [1.74, 0.5, 37.82], [1.75, 9.55, 35.13], [4.3, 0.5, 35.23], [4.29, 9.55, 32.5], [1.75, 0.49, 32.5], [1.84, 9.46, 29.59], [4.44, 0.44, 30.0], [5.31, 11.99, 26.53], [2.73, 0.59, 27.64], [4.29, 2.31, 37.86], [1.74, 4.13, 37.82], [1.75, 2.3, 35.13], [4.3, 4.12, 35.23], [4.29, 2.3, 32.5], [1.75, 4.12, 32.5], [1.73, 2.37, 29.85], [4.23, 4.1, 30.06], [2.89, 3.69, 26.45], [0.41, 4.35, 27.52]], "largest_force_eV_per_A": 0.038}, "notes_on_the_results": {"warnings": ["The joined cell has rearranged, moving an atom of Tb in TbHg by 2.7 Å, and another search could end elsewhere."]}, "run_times": ["structure search with the learned potential PET-MAD and D3 (126 atoms): 316 s on 16 vCPUs (AMD EPYC).", "r²SCAN+rVV10 potentials and edges of a bulk crystal in our DFT code (8 atoms): 5 s on 16 vCPUs (AMD EPYC).", "HSE06 band edges of a bulk crystal in our DFT code (8 atoms): 7 s on 16 vCPUs (AMD EPYC).", "r²SCAN+rVV10 relaxation of a slab in our DFT code, 6 runs (30 to 126 atoms): 76 to 1,380 s each on 16 vCPUs (AMD EPYC, Intel Xeon).", "r²SCAN+rVV10 single point of a slab in our DFT code, 5 runs (30 to 126 atoms): 77 to 439 s each on 16 vCPUs (AMD EPYC, Intel Xeon)."]}